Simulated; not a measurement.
{"material": "Fm-3m PbTe(100) on P-31m CaSb₂O₆(10-12)", "family": "junctions of semiconductors and insulators", "design": {"substrate": "CaSb2O6", "film": "PbTe", "fit": 1}, "method": "One abrupt interface between two stoichiometric slabs in vacuum, at 0 K, with the film strained to the substrate. Indices are on the axes of each space group's standard setting. Each crystal was relaxed beforehand in r²SCAN+rVV10 in VASP. The learned potential PET-MAD ranked its faces and endings, and with D3 chose the arrangement, and but for magnetic metals and some other magnets set the film's thinning and inner displacements and each slab's far face, which DFT holds as they are. r²SCAN+rVV10 in our DFT code (PAW, 480 eV, dipole correction) relaxed up to 6 Å on each side of the interface, and the same atoms of each slab alone, for up to three pairs of endings. The values are those of the pair with the highest work of separation less the cost of its two cuts, which is the potential's less what the bare slabs gain in DFT. Band edges are those of the unstrained bulk crystals in HSE06, plus any spin–orbit shift, lined up by the atoms' potentials in each slab's middle, and followed to the interface along any field there. The spin–orbit shifts of PbTe are HSE06's own, on that build. They're how far the whole zone's edges move, against the mean potential, when the coupling is turned on. The spin–orbit shifts of CaSb₂O₆ are from r²SCAN in VASP.", "check_against_measurements": {"summary": "The valence offsets were compared with published measurements on 103 pairs, whatever face was measured, and the conduction offsets on 40, many of them derived from measured gaps. They were 0.91 and 0.93 eV off (root mean square). Half of the valence offsets were within 0.38 eV, but 19 missed by over 1 eV, and the worst by 3.9 eV. Sorted afterwards, those with a face that is said to be made neutral by a partly filled plane, or with a warning of a field, did no better than predicting no change, and those with a gap of over 6 eV were about 1.2 eV off. The work and the dipole are unchecked. About a fifth of the library was added after this comparison: most of its magnets, ordered alloys and semimetals, every crystal of over 24 atoms, and those with Pr, Nd or a noble gas.", "properties": {"valence offset": {"bar": "missed, with a mean error in a change of 0.92 eV, against a bar of 0.35 and 1.76 for predicting no change", "least_change_taken_as_resolved": "0.95 eV"}, "conduction offset": {"bar": "missed, with a mean error in a change of 0.70 eV, against a bar of 0.35 and 1.42 for predicting no change", "least_change_taken_as_resolved": "0.95 eV"}}}, "known_limit": "Our DFT code often warns that a k-mesh, which is shifted off Γ, lacks the crystal's symmetry. For 107 bulk crystals with that warning, the HSE06 gaps were within 0.1 eV of VASP's. Its effect on the slabs is untested.", "warnings": ["Nothing tests how far the two crystals would react in time, or whether this interface could be grown. Other faces, endings or oxygen contents can give very different values."], "caution": "Some of these results are doubtful; see the notes after them.", "substrate": {"formula": "CaSb2O6", "space_group": "P-31m", "lattice_lengths_A": [5.253, 5.253, 4.989], "face": "(10-12)", "cells_in_the_ending": 1, "outer_planes_before_relaxing": "SbO, O₂ at 0.7 Å, CaO at 1.0 Å, O at 1.4 Å (the cut goes through a plane of SbO₂, and leaves it partly filled, with SbO)", "on_the_relaxed_bare_face": "each element's outermost atom lies at a depth of 0.0 Å for O, 0.8 Å for Sb and 1.2 Å for Ca", "hse06_gap_eV": 4.8, "r2scan_rvv10_gap_without_spin_orbit_coupling_eV": 3.64, "spin_orbit_coupling_included": true, "bare_ionisation_energy_eV": 8.82, "bare_electron_affinity_eV": 4.03}, "film": {"formula": "PbTe", "space_group": "Fm-3m", "lattice_lengths_A": [6.508, 6.508, 6.508], "face": "(100)", "cells_in_the_ending": 1, "outer_planes_before_relaxing": "PbTe, PbTe at 3.3 Å", "on_the_relaxed_bare_face": "each element's outermost atom lies at a depth of 0.0 Å for Te and 0.1 Å for Pb", "note": "The lattice lengths are the unstrained crystal's, and the bare levels the strained film's.", "hse06_gap_eV": 0.2, "r2scan_rvv10_gap_without_spin_orbit_coupling_eV": 1.03, "spin_orbit_coupling_included": true, "bare_ionisation_energy_eV": 4.75, "bare_electron_affinity_eV": 4.55}, "fit": "5 cells of PbTe(100) on 2 of CaSb₂O₆(10-12), with [031] along [10-1-1], in 109.0 Å² and 232 atoms; the film is strained by +2.1% and +0.8% in the plane and +0.0% along its normal", "values": {"valence_offset_eV": 3.4, "conduction_offset_eV": -1.2, "work_of_separation_J_per_m2": 0.58, "shortest_distance_across_A": 2.35, "interface_dipole_eV": -0.67, "alignment": "straddling (type I), with the lower conduction edge in PbTe and the higher valence edge in PbTe"}, "standard_errors": {}, "definitions": {"valence_offset_eV": "The film's valence edge less the substrate's.", "conduction_offset_eV": "The film's conduction edge less the substrate's.", "work_of_separation_J_per_m2": "The energy to part the interface into two relaxed slabs, with the film still strained.", "shortest_distance_across_A": "The shortest distance between an atom of the substrate and one of the film.", "interface_dipole_eV": "How far joining raises the film's levels against the substrate's, from where a common vacuum level puts them."}, "search": ["the learned potential PET-MAD, with D3's dispersion, relaxed 32 placings, and has a work of separation of 0.64 J/m² for this one", "CaSb₂O₆ ends, before relaxing and in one cell of its face, in SbO, O₂ at 0.7 Å, CaO at 1.0 Å, O at 1.4 Å (the cut goes through a plane of SbO₂, and leaves it partly filled, with SbO)", "PbTe ends, before relaxing and in one cell of its face, in PbTe, PbTe at 3.3 Å"], "other_endings": [], "bonding": "shortest distance across 2.35 Å (Pb–O, the film's atom first); contacts within 1.17 times their covalent radii and 0.7 Å of both atoms' shortest: Pb–O 3.7 per nm² at 2.35–2.48 Å, Te–Sb 1.8 per nm² at 2.79–2.87 Å, Te–Ca 0.9 per nm² at 3.44 Å, Pb–Ca 0.9 per nm² at 3.73 Å", "structure": {"cell_A": [[0.0, 10.377, 0.0], [-10.506, 0.0, 0.0], [0.0, 0.0, 56.0]], "symbols": "O Sb O O Ca O O Sb O O Sb O O Ca O O Sb O O Sb O O Ca O O Sb O O Sb O O Ca O O Sb O O Sb O O Ca O O Sb O O Sb O O Ca O O Sb O O Sb O O Ca O O Sb O O Sb O O Ca O O Sb O O Sb O O Ca O O Sb O O Sb O O Ca O O Sb O O Sb O O Ca O O Sb O O Sb O O Ca O O Sb O O Sb O O Ca O O Sb O O Sb O O Ca O O Sb O O Sb O O Ca O O Sb O O Sb O O Ca O O Sb O O Sb O O Ca O O Sb O O Sb O O Ca O O Sb O Pb Te Pb Te Pb Te Pb Te Pb Te Pb Te Pb Te Pb Te Pb Te Pb Te Pb Te Pb Te Pb Te Pb Te Pb Te Pb Te Pb Te Pb Te Pb Te Pb Te Pb Te Pb Te Pb Te Pb Te Pb Te Pb Te Pb Te Pb Te Pb Te Pb Te Pb Te Pb Te Pb Te Pb Te Pb Te", "substrate_atoms": 162, "positions_from_the_learned_potential_A": [[-4.79, 4.65, 7.38], [-4.94, 2.86, 8.15], [-0.46, 1.28, 7.55], [-1.65, 6.51, 8.16], [-0.07, 9.67, 8.57], [-3.26, 2.41, 8.76], [-4.32, 7.49, 8.71], [-0.05, 5.73, 8.99], [-0.67, 3.85, 9.53], [-2.01, 9.0, 9.57], [-2.65, 7.09, 9.75], [-3.63, 5.38, 10.04], [-4.31, 0.02, 10.47], [-2.61, 3.29, 10.67], [-0.99, 6.44, 10.65], [-1.65, 1.06, 11.03], [-2.64, 9.73, 11.33], [-3.34, 7.88, 11.47], [-4.55, 2.53, 11.87], [-5.26, 0.68, 12.09], [-0.97, 9.32, 12.35], [-1.65, 4.02, 12.67], [-0.02, 7.16, 12.74], [-3.59, 0.02, 12.96], [-4.29, 5.05, 13.24], [-0.0, 3.34, 13.54], [-0.69, 1.48, 13.77], [-1.93, 6.52, 14.04], [-2.63, 4.67, 14.27], [-3.59, 2.95, 14.57], [-4.29, 7.99, 14.85], [-2.63, 0.81, 15.0], [-0.97, 4.01, 15.15], [-1.66, 9.04, 15.42], [-2.63, 7.33, 15.73], [-3.32, 5.47, 15.96], [-4.56, 0.13, 16.23], [-5.25, 8.66, 16.46], [-0.97, 6.94, 16.76], [-1.66, 1.6, 17.03], [-0.0, 4.8, 17.19], [-3.59, 7.99, 17.34], [-4.29, 2.66, 17.61], [-0.0, 0.94, 17.91], [-0.69, 9.46, 18.14], [-1.93, 4.12, 18.42], [-2.63, 2.27, 18.64], [-3.59, 0.55, 18.95], [-4.29, 5.59, 19.22], [-2.63, 8.79, 19.37], [-0.97, 1.61, 19.52], [-1.66, 6.64, 19.8], [-2.63, 4.93, 20.1], [-3.32, 3.07, 20.33], [-4.56, 8.11, 20.6], [-5.25, 6.26, 20.83], [-0.97, 4.54, 21.13], [-1.66, 9.6, 21.41], [-0.01, 2.42, 21.54], [-3.59, 5.62, 21.73], [-4.3, 0.28, 22.0], [-0.0, 8.92, 22.27], [-0.69, 7.07, 22.53], [-1.94, 1.73, 22.85], [-2.64, 10.26, 23.01], [-3.61, 8.55, 23.34], [-4.3, 3.22, 23.66], [-2.61, 6.43, 23.83], [-0.99, 9.55, 23.9], [-1.65, 4.25, 24.21], [-2.64, 2.54, 24.53], [-3.3, 0.65, 24.75], [-4.54, 5.78, 25.07], [-5.23, 3.9, 25.31], [-0.97, 2.12, 25.55], [-1.66, 7.18, 26.1], [-5.22, 10.34, 25.73], [-3.63, 3.12, 26.16], [-4.33, 8.28, 26.41], [-10.43, 6.62, 26.66], [-0.66, 4.63, 26.88], [-10.04, 4.65, 7.38], [-10.2, 2.86, 8.15], [-5.71, 1.28, 7.55], [-6.9, 6.51, 8.16], [-5.32, 9.67, 8.57], [-8.51, 2.41, 8.76], [-9.57, 7.49, 8.71], [-5.31, 5.73, 8.99], [-5.93, 3.85, 9.53], [-7.26, 9.0, 9.57], [-7.91, 7.09, 9.75], [-8.89, 5.38, 10.04], [-9.57, 0.02, 10.47], [-7.87, 3.29, 10.67], [-6.24, 6.44, 10.65], [-6.9, 1.06, 11.03], [-7.89, 9.73, 11.33], [-8.6, 7.88, 11.47], [-9.81, 2.53, 11.87], [-0.01, 0.68, 12.09], [-6.22, 9.32, 12.35], [-6.9, 4.02, 12.67], [-5.27, 7.16, 12.74], [-8.85, 0.02, 12.96], [-9.54, 5.05, 13.24], [-5.25, 3.34, 13.54], [-5.95, 1.48, 13.77], [-7.19, 6.52, 14.04], [-7.88, 4.67, 14.27], [-8.85, 2.95, 14.57], [-9.54, 7.99, 14.85], [-7.88, 0.81, 15.0], [-6.22, 4.01, 15.15], [-6.91, 9.04, 15.42], [-7.88, 7.33, 15.73], [-8.57, 5.47, 15.96], [-9.81, 0.13, 16.23], [-10.51, 8.66, 16.46], [-6.22, 6.94, 16.76], [-6.91, 1.6, 17.03], [-5.25, 4.8, 17.19], [-8.85, 7.99, 17.34], [-9.54, 2.66, 17.61], [-5.25, 0.94, 17.91], [-5.95, 9.46, 18.14], [-7.19, 4.12, 18.42], [-7.88, 2.27, 18.64], [-8.85, 0.55, 18.95], [-9.54, 5.59, 19.22], [-7.88, 8.79, 19.37], [-6.22, 1.61, 19.52], [-6.91, 6.64, 19.8], [-7.88, 4.93, 20.1], [-8.57, 3.07, 20.33], [-9.81, 8.11, 20.6], [-10.51, 6.26, 20.83], [-6.22, 4.54, 21.13], [-6.93, 9.59, 21.42], [-5.26, 2.43, 21.55], [-8.85, 5.59, 21.71], [-9.56, 0.28, 22.04], [-5.26, 8.92, 22.26], [-5.95, 7.08, 22.52], [-7.17, 1.73, 22.87], [-7.89, 10.26, 23.03], [-8.87, 8.55, 23.36], [-9.51, 3.2, 23.6], [-7.88, 6.38, 23.69], [-6.2, 9.61, 23.88], [-6.89, 4.25, 24.27], [-7.86, 2.53, 24.56], [-8.52, 0.64, 24.78], [-9.75, 5.76, 25.04], [-10.49, 3.85, 25.2], [-6.2, 2.14, 25.63], [-7.14, 7.38, 25.57], [-10.5, 10.32, 25.77], [-8.9, 3.13, 26.13], [-9.68, 8.41, 26.79], [-5.61, 6.81, 26.41], [-5.99, 4.88, 26.92], [-0.53, 2.83, 48.47], [-7.89, 1.79, 48.62], [-7.88, 1.79, 45.51], [-0.53, 2.82, 45.42], [-0.53, 2.83, 42.11], [-7.88, 1.79, 42.11], [-7.88, 1.79, 38.86], [-0.53, 2.83, 38.86], [-0.53, 2.83, 35.6], [-7.88, 1.79, 35.6], [-7.97, 1.74, 32.15], [-0.52, 2.85, 32.32], [-0.63, 3.19, 28.78], [-7.9, 1.73, 29.07], [-6.83, 4.9, 48.47], [-3.68, 3.86, 48.62], [-3.67, 3.86, 45.51], [-6.83, 4.9, 45.42], [-6.83, 4.9, 42.11], [-3.68, 3.86, 42.11], [-3.68, 3.86, 38.86], [-6.83, 4.9, 38.86], [-6.83, 4.9, 35.6], [-3.68, 3.86, 35.6], [-3.64, 3.93, 32.31], [-6.85, 4.87, 32.45], [-6.8, 4.67, 29.21], [-3.64, 4.02, 29.29], [-8.93, 9.05, 48.47], [-5.78, 8.01, 48.62], [-5.77, 8.01, 45.51], [-8.94, 9.05, 45.42], [-8.94, 9.05, 42.11], [-5.78, 8.02, 42.11], [-5.78, 8.02, 38.86], [-8.94, 9.05, 38.86], [-8.94, 9.05, 35.6], [-5.78, 8.02, 35.6], [-5.81, 7.9, 32.38], [-8.9, 9.02, 32.4], [-8.98, 9.07, 29.0], [-6.04, 7.85, 29.11], [-4.73, 0.75, 48.47], [-1.58, 10.09, 48.62], [-1.57, 10.09, 45.51], [-4.73, 0.75, 45.42], [-4.73, 0.75, 42.11], [-1.58, 10.09, 42.11], [-1.58, 10.09, 38.86], [-4.73, 0.75, 38.86], [-4.73, 0.75, 35.6], [-1.58, 10.09, 35.6], [-1.59, 10.1, 32.14], [-4.72, 0.72, 32.19], [-4.65, 1.17, 29.18], [-1.61, 10.32, 28.84], [-2.63, 6.98, 48.47], [-9.99, 5.94, 48.62], [-9.98, 5.94, 45.51], [-2.63, 6.97, 45.42], [-2.63, 6.98, 42.11], [-9.99, 5.94, 42.11], [-9.99, 5.94, 38.86], [-2.63, 6.98, 38.86], [-2.63, 6.98, 35.6], [-9.99, 5.94, 35.6], [-10.1, 5.97, 32.53], [-2.63, 6.98, 32.42], [-2.83, 7.61, 28.05], [-9.88, 6.04, 29.35]], "relaxed_positions_A": [[-4.79, 4.65, 7.38], [-4.94, 2.86, 8.15], [-0.46, 1.28, 7.55], [-1.65, 6.51, 8.16], [-0.07, 9.67, 8.57], [-3.26, 2.41, 8.76], [-4.32, 7.49, 8.71], [-0.05, 5.73, 8.99], [-0.67, 3.85, 9.53], [-2.01, 9.0, 9.57], [-2.65, 7.09, 9.75], [-3.63, 5.38, 10.04], [-4.31, 0.02, 10.47], [-2.61, 3.29, 10.67], [-0.99, 6.44, 10.65], [-1.65, 1.06, 11.03], [-2.64, 9.73, 11.33], [-3.34, 7.88, 11.47], [-4.55, 2.53, 11.87], [-5.26, 0.68, 12.09], [-0.97, 9.32, 12.35], [-1.65, 4.02, 12.67], [-0.02, 7.16, 12.74], [-3.59, 0.02, 12.96], [-4.29, 5.05, 13.24], [0.0, 3.34, 13.54], [-0.69, 1.48, 13.77], [-1.93, 6.52, 14.04], [-2.63, 4.67, 14.27], [-3.59, 2.95, 14.57], [-4.29, 7.99, 14.85], [-2.63, 0.81, 15.0], [-0.97, 4.01, 15.15], [-1.66, 9.04, 15.42], [-2.63, 7.33, 15.73], [-3.32, 5.47, 15.96], [-4.56, 0.13, 16.23], [-5.25, 8.66, 16.46], [-0.97, 6.94, 16.76], [-1.66, 1.6, 17.03], [0.0, 4.8, 17.19], [-3.59, 7.99, 17.34], [-4.29, 2.66, 17.61], [0.0, 0.94, 17.91], [-0.69, 9.46, 18.14], [-1.93, 4.12, 18.42], [-2.63, 2.27, 18.64], [-3.59, 0.55, 18.95], [-4.29, 5.59, 19.22], [-2.63, 8.79, 19.37], [-0.97, 1.61, 19.52], [-1.66, 6.64, 19.8], [-2.63, 4.93, 20.1], [-3.32, 3.07, 20.33], [-4.56, 8.11, 20.6], [-5.25, 6.26, 20.83], [-0.97, 4.54, 21.13], [-1.66, 9.59, 21.4], [-0.01, 2.42, 21.57], [-3.59, 5.61, 21.71], [-4.3, 0.27, 21.98], [-0.01, 8.92, 22.27], [-0.69, 7.06, 22.52], [-1.95, 1.73, 22.82], [-2.64, 10.26, 23.0], [-3.61, 8.55, 23.32], [-4.29, 3.22, 23.63], [-2.6, 6.45, 23.91], [-1.0, 9.55, 23.89], [-1.65, 4.24, 24.19], [-2.64, 2.54, 24.52], [-3.3, 0.64, 24.73], [-4.54, 5.76, 25.05], [-5.24, 3.89, 25.28], [-0.97, 2.1, 25.51], [-1.66, 7.13, 26.06], [-5.21, 10.31, 25.75], [-3.64, 3.11, 26.12], [-4.31, 8.25, 26.36], [-10.44, 6.59, 26.64], [-0.64, 4.61, 26.87], [-10.04, 4.65, 7.38], [-10.2, 2.86, 8.15], [-5.71, 1.28, 7.55], [-6.9, 6.51, 8.16], [-5.32, 9.67, 8.57], [-8.51, 2.41, 8.76], [-9.57, 7.49, 8.71], [-5.31, 5.73, 8.99], [-5.93, 3.85, 9.53], [-7.26, 9.0, 9.57], [-7.91, 7.09, 9.75], [-8.89, 5.38, 10.04], [-9.57, 0.02, 10.47], [-7.87, 3.29, 10.67], [-6.24, 6.44, 10.65], [-6.9, 1.06, 11.03], [-7.89, 9.73, 11.33], [-8.6, 7.88, 11.47], [-9.81, 2.53, 11.87], [-0.01, 0.68, 12.09], [-6.22, 9.32, 12.35], [-6.9, 4.02, 12.67], [-5.27, 7.16, 12.74], [-8.85, 0.02, 12.96], [-9.54, 5.05, 13.24], [-5.25, 3.34, 13.54], [-5.95, 1.48, 13.77], [-7.19, 6.52, 14.04], [-7.88, 4.67, 14.27], [-8.85, 2.95, 14.57], [-9.54, 7.99, 14.85], [-7.88, 0.81, 15.0], [-6.22, 4.01, 15.15], [-6.91, 9.04, 15.42], [-7.88, 7.33, 15.73], [-8.57, 5.47, 15.96], [-9.81, 0.13, 16.23], [-10.51, 8.66, 16.46], [-6.22, 6.94, 16.76], [-6.91, 1.6, 17.03], [-5.25, 4.8, 17.19], [-8.85, 7.99, 17.34], [-9.54, 2.66, 17.61], [-5.25, 0.94, 17.91], [-5.95, 9.46, 18.14], [-7.19, 4.12, 18.42], [-7.88, 2.27, 18.64], [-8.85, 0.55, 18.95], [-9.54, 5.59, 19.22], [-7.88, 8.79, 19.37], [-6.22, 1.61, 19.52], [-6.91, 6.64, 19.8], [-7.88, 4.93, 20.1], [-8.57, 3.07, 20.33], [-9.81, 8.11, 20.6], [-10.51, 6.26, 20.83], [-6.22, 4.54, 21.13], [-6.93, 9.59, 21.41], [-5.25, 2.43, 21.59], [-8.86, 5.59, 21.7], [-9.56, 0.27, 22.01], [-5.26, 8.92, 22.26], [-5.95, 7.08, 22.5], [-7.19, 1.73, 22.83], [-7.89, 10.26, 23.02], [-8.87, 8.55, 23.33], [-9.51, 3.2, 23.59], [-7.89, 6.37, 23.71], [-6.21, 9.61, 23.86], [-6.89, 4.23, 24.22], [-7.86, 2.53, 24.54], [-8.53, 0.63, 24.75], [-9.75, 5.73, 25.02], [-10.49, 3.84, 25.21], [-6.2, 2.13, 25.57], [-7.11, 7.37, 25.53], [-10.49, 10.3, 25.78], [-8.89, 3.1, 26.1], [-9.71, 8.38, 26.73], [-5.61, 6.79, 26.41], [-6.01, 4.85, 26.88], [-0.53, 2.83, 48.44], [-7.89, 1.79, 48.59], [-7.88, 1.79, 45.48], [-0.54, 2.82, 45.38], [-0.54, 2.83, 42.08], [-7.89, 1.79, 42.08], [-7.89, 1.79, 38.82], [-0.54, 2.83, 38.82], [-0.54, 2.83, 35.57], [-7.89, 1.79, 35.57], [-7.97, 1.72, 32.18], [-0.52, 2.83, 32.28], [-0.62, 3.14, 28.86], [-7.88, 1.68, 29.03], [-6.84, 4.9, 48.44], [-3.69, 3.86, 48.59], [-3.68, 3.86, 45.48], [-6.84, 4.9, 45.38], [-6.84, 4.9, 42.08], [-3.69, 3.86, 42.08], [-3.69, 3.86, 38.82], [-6.84, 4.9, 38.82], [-6.84, 4.9, 35.57], [-3.69, 3.86, 35.57], [-3.65, 3.93, 32.31], [-6.86, 4.88, 32.42], [-6.79, 4.61, 29.2], [-3.64, 3.99, 29.26], [-8.94, 9.06, 48.44], [-5.79, 8.01, 48.59], [-5.78, 8.01, 45.48], [-8.94, 9.05, 45.38], [-8.94, 9.05, 42.08], [-5.79, 8.02, 42.08], [-5.79, 8.02, 38.82], [-8.94, 9.05, 38.82], [-8.94, 9.05, 35.57], [-5.79, 8.02, 35.57], [-5.77, 7.88, 32.41], [-8.93, 9.01, 32.35], [-9.01, 9.06, 29.02], [-6.02, 7.79, 29.07], [-4.74, 0.75, 48.44], [-1.59, 10.09, 48.59], [-1.58, 10.09, 45.48], [-4.74, 0.75, 45.38], [-4.74, 0.75, 42.08], [-1.59, 10.09, 42.08], [-1.59, 10.09, 38.82], [-4.74, 0.75, 38.82], [-4.74, 0.75, 35.57], [-1.59, 10.09, 35.57], [-1.57, 10.07, 32.24], [-4.72, 0.72, 32.24], [-4.65, 1.14, 29.23], [-1.6, 10.3, 28.83], [-2.64, 6.98, 48.44], [-9.99, 5.94, 48.59], [-9.98, 5.94, 45.48], [-2.64, 6.97, 45.38], [-2.64, 6.98, 42.08], [-9.99, 5.94, 42.08], [-9.99, 5.94, 38.82], [-2.64, 6.98, 38.82], [-2.64, 6.98, 35.57], [-9.99, 5.94, 35.57], [-10.11, 5.94, 32.53], [-2.63, 6.99, 32.33], [-2.82, 7.59, 28.06], [-9.88, 6.03, 29.31]], "largest_force_eV_per_A": 0.028}, "notes_on_the_results": {"warnings": ["CaSb₂O₆'s bare levels, and so the dipole, are those of its partly filled plane, and may be far from a real surface's. So may the line-up, where the crystals hardly bond.", "Spin–orbit coupling may close or invert PbTe's gap, so its edges may be out by a few tenths of an eV.", "The comparison with measurements had no search of the whole zone, and took every spin–orbit shift from r²SCAN, so it doesn't test how the edges of PbTe are found here."]}, "run_times": ["structure search with the learned potential PET-MAD and D3 (232 atoms): 576 s on 16 vCPUs (AMD EPYC).", "r²SCAN+rVV10 potentials and edges of a bulk crystal in our DFT code, 2 runs (2 to 9 atoms): 4 to 8 s each on 16 vCPUs (AMD EPYC, Intel Xeon).", "HSE06 band edges of a bulk crystal in our DFT code, 2 runs (2 to 9 atoms): 7 to 10 s each on 16 vCPUs (AMD EPYC).", "r²SCAN+rVV10 relaxation of a slab in our DFT code, 3 runs (70 to 232 atoms): 85 to 1,354 s each on 16 vCPUs (Intel Xeon).", "r²SCAN+rVV10 single point of a slab in our DFT code, 3 runs (70 to 232 atoms): 64 to 327 s each on 16 vCPUs (Intel Xeon).", "HSE06 band edges of CaSb₂O₆, at listed points and over the zone, in our DFT code (9 atoms): 9 s on 16 vCPUs (Intel Xeon).", "HSE06 band edges of PbTe, at listed points and over the zone, in our DFT code (2 atoms): 8 s on 16 vCPUs (AMD EPYC).", "HSE06 band edges of PbTe over the zone, without and with spin–orbit coupling, each started from r²SCAN, in our DFT code (2 atoms): 23 s on 16 vCPUs (Intel Xeon)."]}